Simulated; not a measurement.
{"material": "Pna2₁ BeSiN₂(100) on P4₂/mnm TiO₂(100)", "family": "junctions of semiconductors and insulators", "design": {"substrate": "TiO2", "film": "BeSiN2", "fit": 1}, "method": "One abrupt interface between two stoichiometric slabs in vacuum, at 0 K, with the film strained to the substrate. Indices are on the axes of each space group's standard setting. Each crystal was relaxed beforehand in r²SCAN+rVV10 in VASP. The learned potential PET-MAD ranked its faces and endings, and with D3 chose the arrangement, and but for magnetic metals and some other magnets set the film's thinning and inner displacements and each slab's far face, which DFT holds as they are. r²SCAN+rVV10 in our DFT code (PAW, 480 eV, dipole correction) relaxed up to 6 Å on each side of the interface, and the same atoms of each slab alone, for up to three pairs of endings. The values are those of the pair with the highest work of separation less the cost of its two cuts, which is the potential's less what the bare slabs gain in DFT. Band edges are those of the unstrained bulk crystals in HSE06, plus any spin–orbit shift from r²SCAN in VASP, lined up by the atoms' potentials in each slab's middle, and followed to the interface along any field there.", "check_against_measurements": {"summary": "The valence offsets were compared with published measurements on 103 pairs, whatever face was measured, and the conduction offsets on 40, many of them derived from measured gaps. They were 0.91 and 0.93 eV off (root mean square). Half of the valence offsets were within 0.38 eV, but 19 missed by over 1 eV, and the worst by 3.9 eV. Sorted afterwards, those with a face that is said to be made neutral by a partly filled plane, or with a warning of a field, did no better than predicting no change, and those with a gap of over 6 eV were about 1.2 eV off. The work and the dipole are unchecked. About a fifth of the library was added after this comparison: most of its magnets, ordered alloys and semimetals, every crystal of over 24 atoms, and those with Pr, Nd or a noble gas.", "properties": {"valence offset": {"bar": "missed, with a mean error in a change of 0.92 eV, against a bar of 0.35 and 1.76 for predicting no change", "least_change_taken_as_resolved": "0.95 eV"}, "conduction offset": {"bar": "missed, with a mean error in a change of 0.70 eV, against a bar of 0.35 and 1.42 for predicting no change", "least_change_taken_as_resolved": "0.95 eV"}}}, "warnings": ["Nothing tests how far the two crystals would react in time, or whether this interface could be grown. Other faces, endings or oxygen contents can give very different values."], "caution": "Some of these results are doubtful; see the notes after them.", "substrate": {"formula": "TiO2", "space_group": "P4_2/mnm", "lattice_lengths_A": [4.587, 4.587, 2.957], "face": "(100)", "cells_in_the_ending": 1, "outer_planes_before_relaxing": "O, Ti at 0.9 Å, O at 1.8 Å, O at 2.3 Å", "on_the_relaxed_bare_face": "each element's outermost atom lies at a depth of 0.0 Å for O and 1.0 Å for Ti", "hse06_gap_eV": 3.37, "r2scan_rvv10_gap_without_spin_orbit_coupling_eV": 2.21, "spin_orbit_coupling_included": false, "bare_ionisation_energy_eV": 8.38, "bare_electron_affinity_eV": 5.0}, "film": {"formula": "BeSiN2", "space_group": "Pna2_1", "lattice_lengths_A": [4.969, 5.739, 4.672], "face": "(100)", "cells_in_the_ending": 1, "outer_planes_before_relaxing": "BeSiN₂, BeSiN₂ at 0.8 Å, BeSiN₂ at 2.5 Å", "on_the_relaxed_bare_face": "each element's outermost atom lies at a depth of 0.0 Å for N, 0.2 Å for Be and 0.2 Å for Si", "note": "The lattice lengths are the unstrained crystal's, and the bare levels the strained film's.", "hse06_gap_eV": 6.5, "r2scan_rvv10_gap_without_spin_orbit_coupling_eV": 5.76, "spin_orbit_coupling_included": false, "bare_ionisation_energy_eV": 7.54, "bare_electron_affinity_eV": 1.04}, "fit": "1 cell of BeSiN₂(100) on 2 of TiO₂(100), with [001] along [010], in 27.1 Å² and 104 atoms; the film is strained by +3.1% and −1.8% in the plane and −0.3% along its normal", "values": {"valence_offset_eV": 0.36, "conduction_offset_eV": 3.49, "work_of_separation_J_per_m2": 2.43, "shortest_distance_across_A": 1.65, "interface_dipole_eV": -0.48, "alignment": "staggered (type II), with the lower conduction edge in TiO₂ and the higher valence edge in BeSiN₂"}, "standard_errors": {}, "definitions": {"valence_offset_eV": "The film's valence edge less the substrate's.", "conduction_offset_eV": "The film's conduction edge less the substrate's.", "work_of_separation_J_per_m2": "The energy to part the interface into two relaxed slabs, with the film still strained.", "shortest_distance_across_A": "The shortest distance between an atom of the substrate and one of the film.", "interface_dipole_eV": "How far joining raises the film's levels against the substrate's, from where a common vacuum level puts them."}, "search": ["the learned potential PET-MAD, with D3's dispersion, relaxed 32 placings, and has a work of separation of 2.52 J/m² for this one", "TiO₂ ends, before relaxing and in one cell of its face, in O, Ti at 0.9 Å, O at 1.8 Å, O at 2.3 Å", "BeSiN₂ ends, before relaxing and in one cell of its face, in BeSiN₂, BeSiN₂ at 0.8 Å, BeSiN₂ at 2.5 Å"], "other_endings": [], "bonding": "shortest distance across 1.65 Å (Si–O, the film's atom first); contacts within 1.17 times their covalent radii and 0.7 Å of both atoms' shortest: Si–O 3.7 per nm² at 1.65 Å, Be–O 3.7 per nm² at 1.66 Å, N–Ti 3.7 per nm² at 1.97 Å", "structure": {"cell_A": [[0.0, 4.587, 0.0], [-5.915, 0.0, 0.0], [0.0, 0.0, 48.0]], "symbols": "O Ti O O Ti O O Ti O O Ti O O Ti O O Ti O O Ti O O Ti O O Ti O O Ti O O Ti O O Ti O O Ti O O Ti O O Ti O O Ti O N Si Be N N Be Si N Si N Be N N Be Si N Si N Be N N Be Si N N Si Be N N Be Si N Si N Be N N Be Si N Si N Be N N Be Si N Si N Be N N Be Si N", "substrate_atoms": 48, "positions_from_the_learned_potential_A": [[-2.96, 1.71, 6.53], [-1.48, 2.21, 7.5], [-2.95, 3.41, 8.28], [-1.48, 1.0, 8.87], [-2.97, 4.55, 9.74], [-1.48, 3.74, 10.64], [-2.96, 1.45, 11.15], [-1.48, 2.29, 12.06], [-2.96, 3.19, 12.95], [-1.48, 0.9, 13.45], [-2.96, 0.0, 14.35], [-1.48, 3.69, 15.25], [-2.96, 1.4, 15.75], [-1.48, 2.29, 16.64], [-2.96, 3.19, 17.54], [-1.48, 0.9, 18.04], [-2.96, 0.0, 18.94], [-1.48, 3.65, 19.79], [-2.98, 1.3, 20.45], [-1.38, 2.34, 21.26], [-2.95, 3.34, 22.02], [-1.44, 1.11, 22.86], [-2.88, 0.03, 23.26], [-1.65, 3.76, 24.42], [-0.0, 1.71, 6.53], [-4.44, 2.21, 7.5], [-5.91, 3.41, 8.28], [-4.44, 1.0, 8.87], [-0.01, 4.55, 9.74], [-4.44, 3.74, 10.64], [-5.91, 1.45, 11.15], [-4.44, 2.29, 12.06], [0.0, 3.19, 12.95], [-4.44, 0.9, 13.45], [0.0, 0.0, 14.35], [-4.44, 3.69, 15.25], [0.0, 1.4, 15.75], [-4.44, 2.29, 16.64], [0.0, 3.19, 17.54], [-4.44, 0.9, 18.04], [0.0, 0.0, 18.94], [-4.44, 3.64, 19.79], [-5.9, 1.31, 20.4], [-4.47, 2.33, 21.18], [-5.91, 3.21, 22.0], [-4.41, 1.19, 22.93], [-5.7, 0.59, 24.15], [-4.63, 3.78, 24.38], [-0.45, 3.76, 41.47], [-3.42, 0.77, 41.25], [-0.46, 0.72, 41.27], [-3.4, 3.74, 41.45], [-1.94, 1.47, 40.82], [-4.96, 3.18, 40.85], [-1.87, 3.22, 40.79], [-4.89, 1.44, 40.71], [-4.92, 0.88, 39.02], [-1.94, 3.71, 39.06], [-1.94, 0.85, 38.98], [-4.93, 3.75, 38.98], [-0.46, 1.45, 38.27], [-3.43, 3.18, 38.24], [-0.49, 3.2, 38.24], [-3.46, 1.43, 38.25], [-3.44, 0.89, 36.59], [-0.51, 3.72, 36.58], [-0.48, 0.87, 36.59], [-3.41, 3.74, 36.55], [-1.99, 1.44, 35.79], [-4.92, 3.17, 35.76], [-1.95, 3.18, 35.75], [-4.88, 1.42, 35.76], [-1.92, 3.72, 34.11], [-4.91, 0.89, 34.11], [-1.96, 0.88, 34.11], [-4.94, 3.74, 34.08], [-0.45, 1.44, 33.32], [-3.43, 3.17, 33.28], [-0.48, 3.18, 33.28], [-3.47, 1.42, 33.29], [-3.44, 0.89, 31.64], [-0.51, 3.72, 31.63], [-0.48, 0.87, 31.63], [-3.41, 3.74, 31.6], [-1.99, 1.44, 30.84], [-4.92, 3.17, 30.81], [-1.95, 3.18, 30.8], [-4.88, 1.42, 30.81], [-4.91, 0.88, 29.17], [-1.92, 3.72, 29.16], [-1.97, 0.87, 29.15], [-4.93, 3.73, 29.15], [-0.46, 1.44, 28.4], [-3.43, 3.16, 28.34], [-0.47, 3.18, 28.36], [-3.49, 1.42, 28.32], [-3.48, 0.89, 26.64], [-0.47, 3.72, 26.72], [-0.52, 0.88, 26.75], [-3.39, 3.73, 26.67], [-1.99, 1.46, 25.96], [-4.85, 3.12, 25.88], [-1.91, 3.16, 25.93], [-4.98, 1.41, 25.82]], "relaxed_positions_A": [[-2.96, 1.71, 6.53], [-1.48, 2.21, 7.5], [-2.95, 3.41, 8.28], [-1.48, 1.0, 8.87], [-2.97, 4.55, 9.74], [-1.48, 3.74, 10.64], [-2.96, 1.45, 11.15], [-1.48, 2.29, 12.06], [-2.96, 3.19, 12.95], [-1.48, 0.9, 13.45], [-2.96, 0.0, 14.35], [-1.48, 3.69, 15.25], [-2.96, 1.4, 15.75], [-1.48, 2.29, 16.64], [-2.96, 3.19, 17.54], [-1.48, 0.9, 18.04], [-2.96, 0.0, 18.94], [-1.48, 3.64, 19.78], [-2.96, 1.3, 20.43], [-1.42, 2.3, 21.23], [-2.96, 3.34, 22.01], [-1.44, 1.12, 22.84], [-2.88, 0.05, 23.26], [-1.66, 3.77, 24.4], [-0.0, 1.71, 6.53], [-4.44, 2.21, 7.5], [-5.91, 3.41, 8.28], [-4.44, 1.0, 8.87], [-0.01, 4.55, 9.74], [-4.44, 3.74, 10.64], [-5.91, 1.45, 11.15], [-4.44, 2.29, 12.06], [0.0, 3.19, 12.95], [-4.44, 0.9, 13.45], [0.0, 0.0, 14.35], [-4.44, 3.69, 15.25], [0.0, 1.4, 15.75], [-4.44, 2.29, 16.64], [0.0, 3.19, 17.54], [-4.44, 0.9, 18.04], [0.0, 0.0, 18.94], [-4.44, 3.64, 19.78], [-5.9, 1.32, 20.39], [-4.5, 2.36, 21.22], [-5.92, 3.22, 21.98], [-4.4, 1.19, 22.91], [-5.71, 0.59, 24.16], [-4.64, 3.78, 24.36], [-0.45, 3.76, 41.47], [-3.42, 0.77, 41.25], [-0.46, 0.72, 41.27], [-3.4, 3.74, 41.45], [-1.94, 1.47, 40.82], [-4.96, 3.18, 40.85], [-1.86, 3.22, 40.79], [-4.89, 1.44, 40.71], [-4.92, 0.88, 39.02], [-1.94, 3.71, 39.06], [-1.94, 0.84, 38.98], [-4.93, 3.74, 38.98], [-0.46, 1.45, 38.27], [-3.43, 3.18, 38.25], [-0.48, 3.2, 38.24], [-3.46, 1.43, 38.25], [-3.43, 0.88, 36.59], [-0.51, 3.72, 36.58], [-0.47, 0.87, 36.59], [-3.41, 3.73, 36.55], [-1.98, 1.44, 35.79], [-4.91, 3.17, 35.76], [-1.95, 3.18, 35.75], [-4.88, 1.42, 35.76], [-1.92, 3.72, 34.11], [-4.91, 0.89, 34.11], [-1.96, 0.88, 34.11], [-4.94, 3.74, 34.08], [-0.45, 1.44, 33.32], [-3.43, 3.16, 33.28], [-0.48, 3.18, 33.28], [-3.47, 1.42, 33.29], [-3.43, 0.88, 31.64], [-0.51, 3.72, 31.63], [-0.47, 0.87, 31.63], [-3.41, 3.73, 31.6], [-1.98, 1.44, 30.84], [-4.91, 3.17, 30.81], [-1.95, 3.18, 30.8], [-4.88, 1.42, 30.81], [-4.91, 0.88, 29.16], [-1.93, 3.72, 29.15], [-1.97, 0.87, 29.15], [-4.93, 3.73, 29.14], [-0.46, 1.44, 28.39], [-3.43, 3.16, 28.33], [-0.46, 3.18, 28.35], [-3.49, 1.42, 28.3], [-3.47, 0.89, 26.63], [-0.46, 3.72, 26.71], [-0.53, 0.88, 26.74], [-3.39, 3.73, 26.65], [-1.98, 1.46, 25.93], [-4.86, 3.13, 25.88], [-1.91, 3.15, 25.91], [-4.97, 1.41, 25.8]], "largest_force_eV_per_A": 0.068}, "notes_on_the_results": {"warnings": ["Alone, the slab of BeSiN₂ has states deep in its gap, as a face that isn't fully reconstructed does. Its bare levels, the dipole and the work may therefore be far from a real surface's, and so may the line-up where the crystals hardly bond."]}, "run_times": ["structure search with the learned potential PET-MAD and D3 (104 atoms): 217 s on 16 vCPUs (Intel Xeon).", "r²SCAN+rVV10 potentials and edges of a bulk crystal in our DFT code, 2 runs (6 to 16 atoms): 4 to 6 s each on 16 vCPUs (AMD EPYC).", "HSE06 band edges of a bulk crystal in our DFT code, 2 runs (6 to 16 atoms): 6 to 7 s each on 16 vCPUs (AMD EPYC).", "r²SCAN+rVV10 relaxation of a slab in our DFT code, 3 runs (48 to 104 atoms): 55 to 290 s each on 16 vCPUs (AMD EPYC).", "r²SCAN+rVV10 single point of a slab in our DFT code, 3 runs (48 to 104 atoms): 23 to 87 s each on 16 vCPUs (AMD EPYC)."]}